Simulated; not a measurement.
{"series": "Ordered monolayers: R–SO₃H → RSO₃* + ½ H₂; bare Au(111); 3.43 molecules per nm²", "what_changes": "the tail", "about": "These values are gathered from the members' own records, and the series may have further members that aren't given here. A pair of members is compared in the methods that have both. The methods disagree on it if two put it in opposite orders, each by more than any stated margin, and it's otherwise too close to tell if one is within that margin. Signs are counted likewise. A percentage is null where the mean size is within the margin. Agreement between methods doesn't show that they're right.", "quantities": [{"quantity": "the energy of the equation, per molecule, in eV", "methods_and_checks": ["Plane-wave PAW DFT in VASP 6.6.1, at 0 K with no vibrations. rev-vdW-DF2 relaxed the structures, and r²SCAN+rVV10, optB88-vdW and BEEF-vdW are single points on those. These calculations missed our marks against measured monolayers, as their changes of work function are off by 69 to 87%, mostly too negative, and their energies are unchecked. A second, harder search of 55 random layers found a packing over 0.1 eV lower for 3 of them, by up to 0.3 eV (16%). It moved their changes of work function, which depend strongly on the packing, by about 0.14 eV (12%) on average, and by up to 1.6 eV."], "members": [{"member": "R = butyl", "rev-vdW-DF2": -0.3, "r²SCAN+rVV10": -0.44, "optB88-vdW": -0.53, "BEEF-vdW": 0.04}, {"member": "R = phenyl", "rev-vdW-DF2": -0.32, "r²SCAN+rVV10": -0.53, "optB88-vdW": -0.48, "BEEF-vdW": 0.03}, {"member": "R = octyl", "rev-vdW-DF2": -0.64, "r²SCAN+rVV10": -0.77, "optB88-vdW": -1.0, "BEEF-vdW": -0.28}, {"member": "R = 1H,1H,2H,2H-perfluorodecyl", "rev-vdW-DF2": -0.83, "r²SCAN+rVV10": -1.2, "optB88-vdW": -1.44, "BEEF-vdW": -0.79}, {"member": "R = dodecyl", "rev-vdW-DF2": -0.98, "r²SCAN+rVV10": -1.11, "optB88-vdW": -1.48, "BEEF-vdW": -0.57}, {"member": "R = octadecyl", "rev-vdW-DF2": -1.5, "r²SCAN+rVV10": -1.6, "optB88-vdW": -2.22, "BEEF-vdW": -1.01}], "agreement": {"margin": 0.1, "all methods": {"on_each_member's_sign": {"agree": 4, "disagree": 0, "too_close_to_tell": 2}, "on_each_pair's_order": {"agree": 13, "disagree": 1, "too_close_to_tell": 1}}, "r²SCAN+rVV10 against rev-vdW-DF2": {"on_each_member's_sign": {"agree": 6, "disagree": 0}, "on_each_pair's_order": {"agree": 13, "disagree": 0, "too_close_to_tell": 2}, "mean_difference": -0.18, "mean_absolute_difference_as_percent_of_the_mean_size": 23.6, "mean_absolute_difference_in_changes_between_members_as_percent_of_their_mean_size": 19.6}, "optB88-vdW against rev-vdW-DF2": {"on_each_member's_sign": {"agree": 6, "disagree": 0}, "on_each_pair's_order": {"agree": 13, "disagree": 0, "too_close_to_tell": 2}, "mean_difference": -0.43, "mean_absolute_difference_as_percent_of_the_mean_size": 56.5, "mean_absolute_difference_in_changes_between_members_as_percent_of_their_mean_size": 49.9}, "BEEF-vdW against rev-vdW-DF2": {"on_each_member's_sign": {"agree": 4, "disagree": 0, "too_close_to_tell": 2}, "on_each_pair's_order": {"agree": 13, "disagree": 1, "too_close_to_tell": 1}, "mean_difference": 0.332, "mean_absolute_difference_as_percent_of_the_mean_size": 43.5, "mean_absolute_difference_in_changes_between_members_as_percent_of_their_mean_size": 30.2}}}, {"quantity": "the change of work function, in eV", "methods_and_checks": ["Plane-wave PAW DFT in VASP 6.6.1, at 0 K with no vibrations. rev-vdW-DF2 relaxed the structures, and r²SCAN+rVV10, optB88-vdW and BEEF-vdW are single points on those. These calculations missed our marks against measured monolayers, as their changes of work function are off by 69 to 87%, mostly too negative, and their energies are unchecked. A second, harder search of 55 random layers found a packing over 0.1 eV lower for 3 of them, by up to 0.3 eV (16%). It moved their changes of work function, which depend strongly on the packing, by about 0.14 eV (12%) on average, and by up to 1.6 eV."], "members": [{"member": "R = butyl", "rev-vdW-DF2": 0.75, "r²SCAN+rVV10": 0.91, "optB88-vdW": 0.8, "BEEF-vdW": 0.98}, {"member": "R = phenyl", "rev-vdW-DF2": -1.46, "r²SCAN+rVV10": -1.35, "optB88-vdW": -1.42, "BEEF-vdW": -1.21}, {"member": "R = octyl", "rev-vdW-DF2": 0.64, "r²SCAN+rVV10": 0.82, "optB88-vdW": 0.69, "BEEF-vdW": 0.88}, {"member": "R = 1H,1H,2H,2H-perfluorodecyl", "rev-vdW-DF2": 1.28, "r²SCAN+rVV10": 1.42, "optB88-vdW": 1.33, "BEEF-vdW": 1.53}, {"member": "R = dodecyl", "rev-vdW-DF2": 0.67, "r²SCAN+rVV10": 0.84, "optB88-vdW": 0.71, "BEEF-vdW": 0.9}, {"member": "R = octadecyl", "rev-vdW-DF2": 0.7, "r²SCAN+rVV10": 0.87, "optB88-vdW": 0.77, "BEEF-vdW": 0.94}], "agreement": {"margin": 0.3, "all methods": {"on_each_member's_sign": {"agree": 6, "disagree": 0}, "on_each_pair's_order": {"agree": 9, "disagree": 0, "too_close_to_tell": 6}}, "r²SCAN+rVV10 against rev-vdW-DF2": {"on_each_member's_sign": {"agree": 6, "disagree": 0}, "on_each_pair's_order": {"agree": 9, "disagree": 0, "too_close_to_tell": 6}, "mean_difference": 0.155, "mean_absolute_difference_as_percent_of_the_mean_size": 16.9, "mean_absolute_difference_in_changes_between_members_as_percent_of_their_mean_size": 3.2}, "optB88-vdW against rev-vdW-DF2": {"on_each_member's_sign": {"agree": 6, "disagree": 0}, "on_each_pair's_order": {"agree": 9, "disagree": 0, "too_close_to_tell": 6}, "mean_difference": 0.05, "mean_absolute_difference_as_percent_of_the_mean_size": 5.5, "mean_absolute_difference_in_changes_between_members_as_percent_of_their_mean_size": 1.3}, "BEEF-vdW against rev-vdW-DF2": {"on_each_member's_sign": {"agree": 6, "disagree": 0}, "on_each_pair's_order": {"agree": 9, "disagree": 0, "too_close_to_tell": 6}, "mean_difference": 0.24, "mean_absolute_difference_as_percent_of_the_mean_size": 26.2, "mean_absolute_difference_in_changes_between_members_as_percent_of_their_mean_size": 1.1}}}]}